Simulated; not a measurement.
{"series": "Paramagnetic pairs with Ca on a site of Y in bixbyite Y₂O₃, at the charge +2", "what_changes": "its partner (a small v is a vacancy)", "about": "These values are gathered from the members' own records, and the series may have further members that aren't given here. A pair of members is compared in the methods that have both. The methods disagree on it if two put it in opposite orders, each by more than any stated margin, and it's otherwise too close to tell if one is within that margin. Signs are counted likewise. A percentage is null where the mean size is within the margin. Agreement between methods doesn't show that they're right.", "quantities": [{"quantity": "the principal hyperfine coupling of ¹⁷O, for the shell and along the axis where it's largest in HSE06, in MHz", "methods_and_checks": ["These are calculated by DFT in VASP, in HSE06, a dielectric-dependent PBE0, r²SCAN and PBEsol, all at HSE06's static structure, with no spin–orbit coupling. Even in the hybrids, a small isotropic part can be off by tens of per cent or more for that reason, as each record's tests on radicals show. Each cell has one k-point. For the same spin density a coupling goes as 1/S. Against measured couplings, HSE06's median error in size was 7% for nuclei other than transition-metal guests' own, which passed our check, and 39% for those, which missed it: d³ and d⁵ ions were too small, and the d⁷ and d⁸ ions of Co, Ni and Cu too large."], "members": [{"member": "Ge_Y, S = 1", "note": "on site 1 of Y's 2 kinds (6 O at a mean 2.28 Å in the crystal) and site 2 of Y's 2 kinds (6 O at a mean 2.28 Å in the crystal)", "HSE06": -146.0, "DD-PBE0": -148.0, "r²SCAN": -161.0, "PBEsol": -106.0}, {"member": "N_O, S = 1", "note": "on site 2 of Y's 2 kinds (6 O at a mean 2.28 Å in the crystal)", "HSE06": -50.4, "DD-PBE0": -51.2, "PBEsol": -33.3}]}, {"quantity": "the principal hyperfine coupling of ⁸⁹Y, for the shell and along the axis where it's largest in HSE06, in MHz", "methods_and_checks": ["These are calculated by DFT in VASP, in HSE06, a dielectric-dependent PBE0, r²SCAN and PBEsol, all at HSE06's static structure, with no spin–orbit coupling. Even in the hybrids, a small isotropic part can be off by tens of per cent or more for that reason, as each record's tests on radicals show. Each cell has one k-point. For the same spin density a coupling goes as 1/S. Against measured couplings, HSE06's median error in size was 7% for nuclei other than transition-metal guests' own, which passed our check, and 39% for those, which missed it: d³ and d⁵ ions were too small, and the d⁷ and d⁸ ions of Co, Ni and Cu too large."], "members": [{"member": "Ge_Y, S = 1", "note": "on site 1 of Y's 2 kinds (6 O at a mean 2.28 Å in the crystal) and site 2 of Y's 2 kinds (6 O at a mean 2.28 Å in the crystal)", "HSE06": 4.34, "DD-PBE0": 4.36, "r²SCAN": 4.38, "PBEsol": 3.53}, {"member": "N_O, S = 1", "note": "on site 2 of Y's 2 kinds (6 O at a mean 2.28 Å in the crystal)", "HSE06": -5.32, "DD-PBE0": -5.35, "r²SCAN": -5.44, "PBEsol": -5.53}], "agreement": {"margin": 1.0, "all methods": {"on_each_member's_sign": {"agree": 2, "disagree": 0}, "on_each_pair's_order": {"agree": 1, "disagree": 0}}, "DD-PBE0 against HSE06": {"on_each_member's_sign": {"agree": 2, "disagree": 0}, "on_each_pair's_order": {"agree": 1, "disagree": 0}, "mean_difference": -0.005, "mean_absolute_difference_as_percent_of_the_mean_size": 0.5, "mean_absolute_difference_in_changes_between_members_as_percent_of_their_mean_size": 0.5}, "r²SCAN against HSE06": {"on_each_member's_sign": {"agree": 2, "disagree": 0}, "on_each_pair's_order": {"agree": 1, "disagree": 0}, "mean_difference": -0.04, "mean_absolute_difference_as_percent_of_the_mean_size": 1.7, "mean_absolute_difference_in_changes_between_members_as_percent_of_their_mean_size": 1.7}, "PBEsol against HSE06": {"on_each_member's_sign": {"agree": 2, "disagree": 0}, "on_each_pair's_order": {"agree": 1, "disagree": 0}, "mean_difference": -0.51, "mean_absolute_difference_as_percent_of_the_mean_size": 10.6, "mean_absolute_difference_in_changes_between_members_as_percent_of_their_mean_size": 6.2}}}]}